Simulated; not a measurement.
{"series": "Ordered monolayers: R = octadecyl; R–C≡CH → RCC* + ½ H₂", "what_changes": "the face", "about": "These values are gathered from the members' own records, and the series may have further members that aren't given here. A pair of members is compared in the methods that have both. The methods disagree on it if two put it in opposite orders, each by more than any stated margin, and it's otherwise too close to tell if one is within that margin. Signs are counted likewise. A percentage is null where the mean size is within the margin. Agreement between methods doesn't show that they're right.", "quantities": [{"quantity": "the energy of the equation, per molecule, in eV", "methods_and_checks": ["Plane-wave PAW DFT in VASP 6.6.1, at 0 K with no vibrations. rev-vdW-DF2 relaxed the structures, and r²SCAN+rVV10, optB88-vdW and BEEF-vdW are single points on those. Each member's value is that of its density nearest to close packing, of up to three, leaving out any so crowded that a sparser layer is over 0.1 eV lower per molecule and lower even per area, and if possible any with an unbound molecule. Its note gives that density, which also moves its values. These calculations missed our marks against measured monolayers, as their changes of work function are off by 69 to 87%, mostly too negative, and their energies are unchecked. A second, harder search of 55 random layers found a packing over 0.1 eV lower for 3 of them, by up to 0.3 eV (16%). It moved their changes of work function, which depend strongly on the packing, by about 0.14 eV (12%) on average, and by up to 1.6 eV."], "members": [{"member": "bare Ag(111)", "note": "At 4.63 molecules per nm².", "rev-vdW-DF2": -1.54, "r²SCAN+rVV10": -1.73, "optB88-vdW": -2.16, "BEEF-vdW": -0.78}, {"member": "bare Al(111)", "note": "At 4.84 molecules per nm². This slab is thin: in single points with six more planes, three layers bound 0.05 to 0.14 eV (3 to 4%) more weakly, and their changes of work function were up to 0.1 eV (8%) more negative.", "rev-vdW-DF2": -1.92, "r²SCAN+rVV10": -1.91, "optB88-vdW": -2.6, "BEEF-vdW": -1.34}, {"member": "bare Au(111)", "note": "At 4.58 molecules per nm².", "rev-vdW-DF2": -1.29, "r²SCAN+rVV10": -1.38, "optB88-vdW": -1.84, "BEEF-vdW": -0.45}, {"member": "bare Co(0001)", "note": "At 4.76 molecules per nm².", "rev-vdW-DF2": -3.5, "r²SCAN+rVV10": -3.4, "optB88-vdW": -3.92, "BEEF-vdW": -2.49}, {"member": "bare Cu(100)", "note": "At 4.51 molecules per nm².", "rev-vdW-DF2": -2.48, "r²SCAN+rVV10": -2.83, "optB88-vdW": -3.02, "BEEF-vdW": -1.65}, {"member": "bare Cu(111)", "note": "At 4.55 molecules per nm².", "rev-vdW-DF2": -2.13, "r²SCAN+rVV10": -2.41, "optB88-vdW": -2.72, "BEEF-vdW": -1.32}, {"member": "bare Ir(111)", "note": "At 4.49 molecules per nm². ", "rev-vdW-DF2": -3.08, "r²SCAN+rVV10": -3.34, "optB88-vdW": -3.5, "BEEF-vdW": -2.3}, {"member": "bare Mo(110)", "note": "At 4.77 molecules per nm².", "rev-vdW-DF2": -4.83, "r²SCAN+rVV10": -5.1, "optB88-vdW": -5.28, "BEEF-vdW": -4.1}, {"member": "bare Ni(111)", "note": "At 4.81 molecules per nm².", "rev-vdW-DF2": -3.27, "r²SCAN+rVV10": -3.41, "optB88-vdW": -3.71, "BEEF-vdW": -2.24}, {"member": "bare NiAl(110)", "note": "At 4.33 molecules per nm².", "rev-vdW-DF2": -2.74, "r²SCAN+rVV10": -2.94, "optB88-vdW": -3.2, "BEEF-vdW": -2.14}, {"member": "bare Pt(111)", "note": "At 5.00 molecules per nm².", "rev-vdW-DF2": -2.68, "r²SCAN+rVV10": -2.99, "optB88-vdW": -3.17, "BEEF-vdW": -1.57}, {"member": "bare Rh(111)", "note": "At 4.60 molecules per nm².", "rev-vdW-DF2": -3.51, "r²SCAN+rVV10": -3.73, "optB88-vdW": -3.98, "BEEF-vdW": -2.68}, {"member": "bare Ru(0001)", "note": "At 4.54 molecules per nm².", "rev-vdW-DF2": -3.96, "r²SCAN+rVV10": -4.18, "optB88-vdW": -4.35, "BEEF-vdW": -3.04}, {"member": "bare RuAl(110)", "note": "At 5.32 molecules per nm².", "rev-vdW-DF2": -3.53, "r²SCAN+rVV10": -3.72, "optB88-vdW": -4.0, "BEEF-vdW": -2.66}, {"member": "bare Ta(110)", "note": "At 4.35 molecules per nm².", "rev-vdW-DF2": -5.39, "r²SCAN+rVV10": -5.78, "optB88-vdW": -5.83, "BEEF-vdW": -4.86}, {"member": "bare TiN(100)", "note": "At 4.48 molecules per nm².", "rev-vdW-DF2": -1.8, "r²SCAN+rVV10": -1.96, "optB88-vdW": -2.52, "BEEF-vdW": -1.58}, {"member": "bare W(110)", "note": "At 4.72 molecules per nm².", "rev-vdW-DF2": -5.16, "r²SCAN+rVV10": -5.48, "optB88-vdW": -5.57, "BEEF-vdW": -4.48}], "agreement": {"margin": 0.1, "all methods": {"on_each_member's_sign": {"agree": 17, "disagree": 0}, "on_each_pair's_order": {"agree": 122, "disagree": 2, "too_close_to_tell": 12}}, "r²SCAN+rVV10 against rev-vdW-DF2": {"on_each_member's_sign": {"agree": 17, "disagree": 0}, "on_each_pair's_order": {"agree": 128, "disagree": 0, "too_close_to_tell": 8}, "mean_difference": -0.205, "mean_absolute_difference_as_percent_of_the_mean_size": 7.0, "mean_absolute_difference_in_changes_between_members_as_percent_of_their_mean_size": 9.8}, "optB88-vdW against rev-vdW-DF2": {"on_each_member's_sign": {"agree": 17, "disagree": 0}, "on_each_pair's_order": {"agree": 131, "disagree": 0, "too_close_to_tell": 5}, "mean_difference": -0.504, "mean_absolute_difference_as_percent_of_the_mean_size": 16.2, "mean_absolute_difference_in_changes_between_members_as_percent_of_their_mean_size": 7.6}, "BEEF-vdW against rev-vdW-DF2": {"on_each_member's_sign": {"agree": 17, "disagree": 0}, "on_each_pair's_order": {"agree": 124, "disagree": 2, "too_close_to_tell": 10}, "mean_difference": 0.772, "mean_absolute_difference_as_percent_of_the_mean_size": 24.9, "mean_absolute_difference_in_changes_between_members_as_percent_of_their_mean_size": 16.5}}}, {"quantity": "the change of work function, in eV", "methods_and_checks": ["Plane-wave PAW DFT in VASP 6.6.1, at 0 K with no vibrations. rev-vdW-DF2 relaxed the structures, and r²SCAN+rVV10, optB88-vdW and BEEF-vdW are single points on those. Each member's value is that of its density nearest to close packing, of up to three, leaving out any so crowded that a sparser layer is over 0.1 eV lower per molecule and lower even per area, and if possible any with an unbound molecule. Its note gives that density, which also moves its values. These calculations missed our marks against measured monolayers, as their changes of work function are off by 69 to 87%, mostly too negative, and their energies are unchecked. A second, harder search of 55 random layers found a packing over 0.1 eV lower for 3 of them, by up to 0.3 eV (16%). It moved their changes of work function, which depend strongly on the packing, by about 0.14 eV (12%) on average, and by up to 1.6 eV."], "members": [{"member": "bare Ag(111)", "note": "At 4.63 molecules per nm².", "rev-vdW-DF2": -1.6, "r²SCAN+rVV10": -1.59, "optB88-vdW": -1.56, "BEEF-vdW": -1.41}, {"member": "bare Al(111)", "note": "At 4.84 molecules per nm². This slab is thin: in single points with six more planes, three layers bound 0.05 to 0.14 eV (3 to 4%) more weakly, and their changes of work function were up to 0.1 eV (8%) more negative.", "rev-vdW-DF2": -1.45, "r²SCAN+rVV10": -1.58, "optB88-vdW": -1.39, "BEEF-vdW": -1.39}, {"member": "bare Au(111)", "note": "At 4.58 molecules per nm².", "rev-vdW-DF2": -2.19, "r²SCAN+rVV10": -2.16, "optB88-vdW": -2.15, "BEEF-vdW": -2.0}, {"member": "bare Co(0001)", "note": "At 4.76 molecules per nm².", "rev-vdW-DF2": -1.38, "r²SCAN+rVV10": -1.44, "optB88-vdW": -1.33, "BEEF-vdW": -1.16}, {"member": "bare Cu(100)", "note": "At 4.51 molecules per nm².", "rev-vdW-DF2": -1.75, "r²SCAN+rVV10": -1.8, "optB88-vdW": -1.66, "BEEF-vdW": -1.63}, {"member": "bare Cu(111)", "note": "At 4.55 molecules per nm².", "rev-vdW-DF2": -1.88, "r²SCAN+rVV10": -1.96, "optB88-vdW": -1.81, "BEEF-vdW": -1.74}, {"member": "bare Ir(111)", "note": "At 4.49 molecules per nm². ", "rev-vdW-DF2": -2.22, "r²SCAN+rVV10": -2.25, "optB88-vdW": -2.17, "BEEF-vdW": -2.07}, {"member": "bare Mo(110)", "note": "At 4.77 molecules per nm².", "rev-vdW-DF2": -0.86, "r²SCAN+rVV10": -0.88, "optB88-vdW": -0.82, "BEEF-vdW": -0.7}, {"member": "bare Ni(111)", "note": "At 4.81 molecules per nm².", "rev-vdW-DF2": -1.51, "r²SCAN+rVV10": -1.27, "optB88-vdW": -1.47, "BEEF-vdW": -1.3}, {"member": "bare NiAl(110)", "note": "At 4.33 molecules per nm².", "rev-vdW-DF2": -1.39, "r²SCAN+rVV10": -1.5, "optB88-vdW": -1.32, "BEEF-vdW": -1.31}, {"member": "bare Pt(111)", "note": "At 5.00 molecules per nm².", "rev-vdW-DF2": -2.03, "r²SCAN+rVV10": -2.04, "optB88-vdW": -1.98, "BEEF-vdW": -1.9}, {"member": "bare Rh(111)", "note": "At 4.60 molecules per nm².", "rev-vdW-DF2": -1.46, "r²SCAN+rVV10": -1.39, "optB88-vdW": -1.41, "BEEF-vdW": -1.28}, {"member": "bare Ru(0001)", "note": "At 4.54 molecules per nm².", "rev-vdW-DF2": -1.37, "r²SCAN+rVV10": -1.37, "optB88-vdW": -1.33, "BEEF-vdW": -1.21}, {"member": "bare RuAl(110)", "note": "At 5.32 molecules per nm².", "rev-vdW-DF2": -1.23, "r²SCAN+rVV10": -1.27, "optB88-vdW": -1.18, "BEEF-vdW": -1.12}, {"member": "bare Ta(110)", "note": "At 4.35 molecules per nm².", "rev-vdW-DF2": -1.0, "r²SCAN+rVV10": -1.12, "optB88-vdW": -0.95, "BEEF-vdW": -0.91}, {"member": "bare TiN(100)", "note": "At 4.48 molecules per nm².", "rev-vdW-DF2": 0.63, "r²SCAN+rVV10": 0.81, "optB88-vdW": 0.69, "BEEF-vdW": 0.79}, {"member": "bare W(110)", "note": "At 4.72 molecules per nm².", "rev-vdW-DF2": -1.14, "r²SCAN+rVV10": -1.25, "optB88-vdW": -1.08, "BEEF-vdW": -1.04}], "agreement": {"margin": 0.3, "all methods": {"on_each_member's_sign": {"agree": 17, "disagree": 0}, "on_each_pair's_order": {"agree": 80, "disagree": 0, "too_close_to_tell": 56}}, "r²SCAN+rVV10 against rev-vdW-DF2": {"on_each_member's_sign": {"agree": 17, "disagree": 0}, "on_each_pair's_order": {"agree": 82, "disagree": 0, "too_close_to_tell": 54}, "mean_difference": -0.0135, "mean_absolute_difference_as_percent_of_the_mean_size": 5.1, "mean_absolute_difference_in_changes_between_members_as_percent_of_their_mean_size": 16.6}, "optB88-vdW against rev-vdW-DF2": {"on_each_member's_sign": {"agree": 17, "disagree": 0}, "on_each_pair's_order": {"agree": 90, "disagree": 0, "too_close_to_tell": 46}, "mean_difference": 0.0535, "mean_absolute_difference_as_percent_of_the_mean_size": 3.6, "mean_absolute_difference_in_changes_between_members_as_percent_of_their_mean_size": 2.2}, "BEEF-vdW against rev-vdW-DF2": {"on_each_member's_sign": {"agree": 17, "disagree": 0}, "on_each_pair's_order": {"agree": 84, "disagree": 0, "too_close_to_tell": 52}, "mean_difference": 0.144, "mean_absolute_difference_as_percent_of_the_mean_size": 9.8, "mean_absolute_difference_in_changes_between_members_as_percent_of_their_mean_size": 8.3}}}]}